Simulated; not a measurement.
{"formula": "Ca3Au7Si4", "space_group": "Imm2", "property": "Bader charges", "method": {"name": "r²SCAN, with Bader's analysis of the density", "program": "our DFT code", "known_error": "In our tests on over 100 crystals, our DFT code's and VASP's mean charges of an element differed by 0.01 e in the median, and by about 0.3 e at most, in perchlorates, where our DFT code's match a calculation with all the electrons."}, "notes": ["Sites are numbered by element in the order of the structure's list, and are given only where an element's atoms differ by 0.05 e or more.", "A Bader charge is not an oxidation state: in a salt it's usually smaller, and in an alloy it also counts how the atoms share the space.", "Our own script averages the atoms' charges, and gives any maximum of the density on a bond between two like atoms of a non-metal or metalloid to those atoms.", "Electrons between the atoms, as in an electride, count as an atom's unless the density has a maximum there.", "The values leave out spin–orbit coupling."], "values": {"mean_charges_e": {"Ca": 1.44, "Au": -0.75, "Si": 0.24}, "charges_of_unlike_sites_e": {"Au1": -0.56, "Au2": -0.48, "Au3": -0.6, "Au4": -0.86, "Au5": -0.96, "Si1": 0.01, "Si2": 0.46}, "mean_basin_volumes_Å3": {"Ca": 12.9, "Au": 23.2, "Si": 16.3}}, "structure": {"cell": {"a": 4.311, "b": 13.001, "c": 9.5}, "sites": [["Ca", "2a", 0, 0, 0], ["Ca", "4d", 0, 0.3135, 0.0044], ["Au", "2a", 0, 0, 0.4975], ["Au", "2b", 0, 0.5, 0.2118], ["Au", "2b", 0, 0.5, 0.7992], ["Au", "4d", 0, 0.1379, 0.7481], ["Au", "4d", 0, 0.3399, 0.6085], ["Si", "4d", 0, 0.1313, 0.2735], ["Si", "4d", 0, 0.3125, 0.3531]], "relaxed_in": "r²SCAN", "starting_structure": "a guess, made by putting other elements into another crystal's structure, and relaxing or resizing it with learned potentials"}, "ground_state": {"method": "r²SCAN", "program": "our DFT code", "energy_above_hull_meV_per_atom": 31, "magnetic_order": "none"}, "run_times": {"this_property": ["Our DFT code, r²SCAN single point with Bader charges (14 atoms, 324 k-points): 26 s on 16 vCPUs (Intel Xeon)."]}}